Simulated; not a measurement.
{"material": "amorphous As₃₈Si₁₄Se₃₇Te₁₁", "family": "chalcogenide glasses", "design": {"Ge": 0, "As": 38, "Sb": 0, "Si": 14, "Ga": 0, "chalcogens": {"Se": 77, "Te": 23}}, "nominal_atomic_percent": {"As": 38, "Si": 14, "Se": 36.96, "Te": 11.04}, "method": "One small cell of this glass, which a learned potential quenched from the melt. r²SCAN-D3 in the DFT code relaxed the atoms without spin, in a cell whose volume the potential had set, and HSE06 was run on the result. A gap lies between a cell's highest filled and lowest empty levels at Γ. The gap without tail states leaves about four orbitals per hundred atoms out of each band. The formation energy is from the elements' crystals, with no correction. The quench is many orders of magnitude faster than any real melt's, and the glass has no hydrogen or pores, so a deposited film may be denser or lighter. This composition may crystallise or unmix when it is really melted. In tests r²SCAN-D3 lowered the potential's resting cells by 20 to 75 meV/atom, so the potential's structures are approximate.", "check_against_measurements": "None of these values has been checked against measurements.", "atoms_in_the_cell": {"As": 30, "Se": 29, "Si": 11, "Te": 9}, "shows_crystalline_order": false, "formation_energy_ev_per_atom": -0.084, "r2scan_gap_ev": 0.396, "r2scan_gap_without_tail_states_ev": 1.548, "hse06_gap_ev": 0.672, "hse06_gap_without_tail_states_ev": 1.989, "relaxation": {"converged": true, "steps": 16, "energy_change_ev": -1.557, "largest_force_left_ev_per_angstrom": 0.049}, "structure_from_the_learned_potential": {"cubic_cell_side_angstrom": 13.554, "positions_angstrom": {"As": [[5.318, 9.689, 9.77], [0.576, 6.56, 10.92], [9.858, 5.218, 12.861], [12.928, 4.441, 10.369], [4.808, 4.884, 8.931], [8.954, 12.824, 2.229], [4.247, 4.334, 3.276], [7.509, 9.318, 3.446], [3.288, 4.615, 10.894], [3.556, 12.059, 12.486], [9.207, 4.014, 2.254], [10.941, 7.056, 4.943], [6.453, 8.025, 8.325], [10.952, 12.414, 3.678], [11.073, 7.47, 8.656], [0.845, 6.865, 3.15], [11.569, 8.271, 12.677], [8.835, 8.931, 8.83], [1.806, 6.931, 0.866], [3.612, 2.422, 4.786], [13.228, 6.364, 13.227], [8.204, 3.527, 12.17], [3.906, 5.84, 5.266], [9.585, 0.055, 12.169], [2.895, 7.817, 4.164], [9.951, 1.08, 0.842], [7.887, 2.459, 0.833], [6.599, 7.006, 3.451], [6.249, 9.744, 1.319], [5.99, 2.834, 9.699]], "Se": [[11.931, 12.955, 11.937], [5.294, 13.32, 2.573], [6.368, 6.342, 10.038], [13.409, 10.145, 9.773], [2.537, 12.537, 10.33], [0.659, 7.337, 7.301], [7.976, 3.286, 4.22], [2.551, 0.405, 0.034], [2.65, 10.969, 2.428], [13.253, 9.777, 13.505], [4.72, 2.884, 11.756], [1.89, 10.623, 6.715], [13.257, 9.022, 3.975], [9.821, 2.865, 7.476], [11.183, 1.153, 4.435], [9.284, 9.775, 6.578], [8.073, 6.782, 13.43], [5.706, 10.292, 4.787], [5.216, 11.361, 8.026], [11.359, 12.928, 7.661], [10.297, 7.566, 2.631], [5.11, 7.639, 1.638], [9.748, 2.149, 10.951], [12.745, 12.7, 2.058], [4.674, 1.349, 8.303], [3.204, 8.439, 9.715], [8.089, 13.313, 6.374], [8.882, 6.29, 6.085], [8.716, 11.243, 9.696]], "Si": [[3.052, 13.229, 2.132], [9.563, 4.17, 5.608], [10.105, 0.829, 6.426], [4.898, 11.068, 2.796], [12.449, 8.183, 10.434], [11.889, 11.605, 0.232], [1.461, 9.181, 8.438], [8.446, 6.304, 2.078], [4.633, 12.984, 9.536], [1.257, 8.744, 5.614], [9.354, 11.826, 7.577]], "Te": [[11.836, 4.585, 4.618], [2.124, 4.137, 6.081], [5.934, 12.942, 11.717], [2.112, 4.431, 1.718], [1.55, 3.047, 9.713], [12.809, 3.747, 12.901], [9.502, 10.845, 0.605], [10.002, 5.61, 10.125], [1.645, 1.119, 3.64]]}}, "structure_relaxed_by_dft": {"cubic_cell_side_angstrom": 13.554, "positions_angstrom": {"As": [[5.252, 9.695, 9.86], [0.297, 6.223, 11.271], [10.091, 5.253, 12.377], [12.914, 3.96, 10.754], [4.858, 4.873, 9.195], [9.002, 12.862, 2.138], [4.498, 4.666, 2.876], [7.541, 9.486, 3.228], [3.228, 4.598, 11.063], [3.424, 12.096, 12.512], [9.235, 3.988, 2.088], [10.821, 7.049, 4.96], [6.448, 7.924, 8.586], [10.95, 12.523, 3.614], [10.991, 7.489, 8.967], [0.751, 6.701, 3.243], [11.907, 8.647, 13.004], [8.792, 8.943, 8.892], [1.523, 6.979, 0.93], [4.058, 2.631, 4.389], [12.892, 6.224, 13.533], [8.318, 3.518, 11.983], [4.23, 5.93, 5.009], [9.677, 13.498, 12.204], [2.873, 7.719, 4.041], [9.931, 1.17, 0.794], [7.855, 2.51, 0.626], [6.601, 7.139, 3.018], [6.291, 10.02, 1.09], [5.949, 2.726, 10.022]], "Se": [[12.054, 13.023, 11.925], [5.257, 13.4, 2.305], [6.222, 6.438, 10.473], [13.376, 9.948, 9.733], [2.499, 12.538, 10.345], [0.829, 7.103, 7.395], [7.886, 3.255, 3.95], [2.233, 0.333, 0.03], [2.641, 11.061, 2.555], [0.144, 10.155, 0.007], [4.565, 2.789, 11.977], [2.007, 10.382, 6.808], [13.32, 8.899, 4.068], [9.218, 2.857, 7.367], [11.08, 1.219, 4.563], [9.127, 9.783, 6.683], [8.38, 6.836, 13.188], [5.72, 10.308, 4.632], [5.198, 11.342, 8.128], [11.024, 13.103, 7.912], [10.395, 7.505, 2.614], [5.278, 7.816, 1.108], [9.685, 1.913, 10.813], [12.765, 13.1, 2.119], [4.662, 1.382, 8.375], [3.193, 8.339, 9.955], [7.964, 13.116, 6.222], [8.633, 6.264, 5.85], [8.61, 11.174, 9.824]], "Si": [[2.967, 13.304, 2.114], [9.353, 4.134, 5.468], [9.845, 0.857, 6.438], [4.915, 11.138, 2.685], [12.439, 8.107, 10.748], [12.169, 11.807, 0.292], [1.515, 8.983, 8.533], [8.556, 6.297, 1.859], [4.607, 13.024, 9.592], [1.364, 8.529, 5.642], [9.151, 11.835, 7.687]], "Te": [[11.73, 4.564, 4.795], [2.629, 4.095, 6.016], [5.847, 13.03, 11.789], [2.18, 4.482, 1.504], [1.586, 3.115, 9.684], [12.953, 3.26, 13.247], [9.878, 10.809, 0.706], [9.78, 5.435, 9.733], [1.871, 1.428, 3.629]]}}, "run_times": ["a learned potential's quench at 0.5 K/ps in LAMMPS, 4 melts to a run, 4 runs (400 atoms): 4,785 to 5,767 s each on 4 vCPUs (AMD EPYC).", "a learned potential's quench of 6 small cells in LAMMPS (79 atoms): 261 s on 4 vCPUs (AMD EPYC).", "r²SCAN-D3 relaxation, 6 runs (78 to 80 atoms): 95 to 400 s each on 16 vCPUs (AMD EPYC, Intel Xeon).", "r²SCAN-D3 single point, 6 runs (78 to 80 atoms): 10 to 20 s each on 16 vCPUs (AMD EPYC, Intel Xeon).", "HSE06 single point, 6 runs (78 to 80 atoms): 26 to 78 s each on 16 vCPUs (AMD EPYC, Intel Xeon)."]}